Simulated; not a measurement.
{"material": "P6₃mc BeO(11-20) on F-43m SiC(110)", "family": "junctions of semiconductors and insulators", "design": {"substrate": "SiC", "film": "BeO", "fit": 1}, "method": "One abrupt interface between two stoichiometric slabs in vacuum, at 0 K, with the film strained to the substrate. Indices are on the axes of each space group's standard setting. Each crystal was relaxed beforehand in r²SCAN+rVV10 in VASP. The learned potential PET-MAD ranked its faces and endings, and with D3 chose the arrangement, and but for magnetic metals and some other magnets set the film's thinning and inner displacements and each slab's far face, which DFT holds as they are. r²SCAN+rVV10 in our DFT code (PAW, 480 eV, dipole correction) relaxed up to 6 Å on each side of the interface, and the same atoms of each slab alone, for up to three pairs of endings. The values are those of the pair with the highest work of separation less the cost of its two cuts, which is the potential's less what the bare slabs gain in DFT. Band edges are those of the unstrained bulk crystals in HSE06, plus any spin–orbit shift from r²SCAN in VASP, lined up by the atoms' potentials in each slab's middle, and followed to the interface along any field there.", "check_against_measurements": {"summary": "The valence offsets were compared with published measurements on 103 pairs, whatever face was measured, and the conduction offsets on 40, many of them derived from measured gaps. They were 0.91 and 0.93 eV off (root mean square). Half of the valence offsets were within 0.38 eV, but 19 missed by over 1 eV, and the worst by 3.9 eV. Sorted afterwards, those with a face that is said to be made neutral by a partly filled plane, or with a warning of a field, did no better than predicting no change, and those with a gap of over 6 eV were about 1.2 eV off. The work and the dipole are unchecked. About a fifth of the library was added after this comparison: most of its magnets, ordered alloys and semimetals, every crystal of over 24 atoms, and those with Pr, Nd or a noble gas.", "properties": {"valence offset": {"bar": "missed, with a mean error in a change of 0.92 eV, against a bar of 0.35 and 1.76 for predicting no change", "least_change_taken_as_resolved": "0.95 eV"}, "conduction offset": {"bar": "missed, with a mean error in a change of 0.70 eV, against a bar of 0.35 and 1.42 for predicting no change", "least_change_taken_as_resolved": "0.95 eV"}}}, "known_limit": "Our DFT code often warns that a k-mesh, which is shifted off Γ, lacks the crystal's symmetry. For 107 bulk crystals with that warning, the HSE06 gaps were within 0.1 eV of VASP's. Its effect on the slabs is untested.", "warnings": ["Nothing tests how far the two crystals would react in time, or whether this interface could be grown. Other faces, endings or oxygen contents can give very different values."], "caution": "Some of these results are doubtful; see the notes after them.", "substrate": {"formula": "SiC", "space_group": "F-43m", "lattice_lengths_A": [4.35, 4.35, 4.35], "face": "(110)", "cells_in_the_ending": 1, "outer_planes_before_relaxing": "SiC, SiC at 1.5 Å", "on_the_relaxed_bare_face": "each element's outermost atom lies at a depth of 0.0 Å for C and 0.2 Å for Si", "hse06_gap_eV": 2.22, "r2scan_rvv10_gap_without_spin_orbit_coupling_eV": 1.68, "spin_orbit_coupling_included": false, "bare_ionisation_energy_eV": 6.72, "bare_electron_affinity_eV": 4.49}, "film": {"formula": "BeO", "space_group": "P6_3mc", "lattice_lengths_A": [2.689, 2.689, 4.366], "face": "(11-20)", "cells_in_the_ending": 1, "outer_planes_before_relaxing": "Be₂O₂, Be₂O₂ at 1.3 Å, Be₂O₂ at 2.7 Å", "on_the_relaxed_bare_face": "each element's outermost atom lies at a depth of 0.0 Å for O and 0.2 Å for Be", "note": "The lattice lengths are the unstrained crystal's, and the bare levels the strained film's.", "hse06_gap_eV": 9.59, "r2scan_rvv10_gap_without_spin_orbit_coupling_eV": 8.51, "spin_orbit_coupling_included": false, "bare_ionisation_energy_eV": 8.52, "bare_electron_affinity_eV": -1.07}, "fit": "2 cells of BeO(11-20) on 3 of SiC(110), with [0001] along [001], in 40.1 Å² and 168 atoms; the film is strained by −0.4% and −0.9% in the plane and +0.4% along its normal", "values": {"valence_offset_eV": -3.21, "conduction_offset_eV": 4.16, "work_of_separation_J_per_m2": 1.39, "shortest_distance_across_A": 1.7, "interface_dipole_eV": -1.41, "alignment": "straddling (type I), with the lower conduction edge in SiC and the higher valence edge in SiC"}, "standard_errors": {}, "definitions": {"valence_offset_eV": "The film's valence edge less the substrate's.", "conduction_offset_eV": "The film's conduction edge less the substrate's.", "work_of_separation_J_per_m2": "The energy to part the interface into two relaxed slabs, with the film still strained.", "shortest_distance_across_A": "The shortest distance between an atom of the substrate and one of the film.", "interface_dipole_eV": "How far joining raises the film's levels against the substrate's, from where a common vacuum level puts them."}, "search": ["the learned potential PET-MAD, with D3's dispersion, relaxed 32 placings, and has a work of separation of 1.46 J/m² for this one", "SiC ends, before relaxing and in one cell of its face, in SiC, SiC at 1.5 Å", "BeO ends, before relaxing and in one cell of its face, in Be₂O₂, Be₂O₂ at 1.3 Å, Be₂O₂ at 2.7 Å"], "other_endings": [], "bonding": "shortest distance across 1.70 Å (O–Si, the film's atom first); contacts within 1.17 times their covalent radii and 0.7 Å of both atoms' shortest: O–Si 5.0 per nm² at 1.70–1.73 Å, Be–C 5.0 per nm² at 1.74–1.88 Å", "structure": {"cell_A": [[0.0, 4.35, 0.0], [-9.228, 0.0, 0.0], [0.0, 0.0, 48.0]], "symbols": "Si C Si C Si C Si C Si C Si C Si C Si C Si C Si C Si C Si C Si C Si C Si C Si C Si C Si C Si C Si C Si C Si C Si C Si C Si C Si C Si C Si C Si C Si C Si C Si C Si C Si C Si C Si C Be Be O O Be Be O O Be Be O O Be Be O O Be Be O O Be Be O O Be Be O O Be Be O O Be Be O O Be Be O O Be Be O O Be Be O O Be Be O O Be Be O O Be Be O O Be Be O O Be Be O O Be Be O O Be Be O O Be Be O O Be Be O O Be Be O O Be Be O O Be Be O O", "substrate_atoms": 72, "positions_from_the_learned_potential_A": [[-4.62, 1.95, 7.02], [-6.15, 1.13, 6.78], [-6.15, 0.0, 8.25], [-4.62, 3.29, 8.29], [-4.62, 2.17, 9.86], [-6.15, 1.08, 9.84], [-6.15, 0.0, 11.38], [-4.62, 3.27, 11.38], [-4.61, 2.18, 12.91], [-6.15, 1.09, 12.91], [-6.15, 0.0, 14.45], [-4.61, 3.26, 14.45], [-4.61, 2.18, 15.99], [-6.15, 1.09, 15.99], [-6.15, 0.0, 17.53], [-4.61, 3.26, 17.53], [-4.6, 2.18, 19.05], [-6.14, 1.09, 19.06], [-6.17, 0.0, 20.56], [-4.62, 3.28, 20.57], [-4.59, 2.14, 22.09], [-6.15, 1.1, 22.13], [-6.17, 4.09, 23.38], [-4.58, 3.22, 23.58], [-1.54, 1.95, 7.02], [-3.08, 1.13, 6.78], [-3.08, 0.0, 8.25], [-1.54, 3.29, 8.29], [-1.54, 2.17, 9.86], [-3.08, 1.08, 9.84], [-3.08, 0.0, 11.38], [-1.54, 3.27, 11.38], [-1.54, 2.18, 12.91], [-3.08, 1.09, 12.91], [-3.08, 0.0, 14.45], [-1.54, 3.26, 14.45], [-1.54, 2.18, 15.99], [-3.08, 1.09, 15.99], [-3.08, 0.0, 17.53], [-1.54, 3.26, 17.53], [-1.54, 2.18, 19.08], [-3.07, 1.08, 19.06], [-3.07, 0.01, 20.62], [-1.54, 3.26, 20.62], [-1.51, 2.21, 22.21], [-3.02, 1.08, 22.17], [-3.05, 4.29, 23.67], [-1.48, 3.28, 23.76], [-7.69, 1.95, 7.02], [-0.0, 1.13, 6.78], [-0.0, 0.0, 8.25], [-7.69, 3.29, 8.29], [-7.69, 2.17, 9.86], [-0.0, 1.08, 9.84], [-0.0, 0.0, 11.38], [-7.69, 3.27, 11.38], [-7.69, 2.18, 12.91], [0.0, 1.09, 12.91], [-9.23, 0.0, 14.45], [-7.69, 3.26, 14.45], [-7.69, 2.18, 15.99], [-9.23, 1.09, 15.99], [-9.23, 0.0, 17.53], [-7.69, 3.26, 17.53], [-7.68, 2.18, 19.06], [-9.22, 1.1, 19.07], [-0.0, 0.0, 20.6], [-7.71, 3.26, 20.59], [-7.71, 2.19, 22.17], [-0.0, 1.11, 22.12], [-9.22, 0.03, 23.63], [-7.74, 3.34, 23.62], [-7.01, 0.24, 41.03], [-3.61, 2.42, 41.03], [-6.86, 3.09, 41.22], [-3.76, 0.92, 41.21], [-4.56, 0.35, 39.94], [-6.06, 2.53, 39.94], [-4.53, 3.06, 39.9], [-6.09, 0.88, 39.9], [-6.85, 0.34, 38.53], [-3.77, 2.52, 38.53], [-6.84, 3.05, 38.55], [-3.78, 0.88, 38.55], [-4.54, 0.35, 37.2], [-6.08, 2.52, 37.2], [-4.54, 3.06, 37.2], [-6.09, 0.88, 37.2], [-6.85, 0.35, 35.85], [-3.77, 2.52, 35.85], [-6.84, 3.06, 35.85], [-3.78, 0.88, 35.85], [-4.54, 0.35, 34.5], [-6.08, 2.52, 34.5], [-4.54, 3.06, 34.5], [-6.09, 0.88, 34.5], [-6.85, 0.35, 33.15], [-3.77, 2.52, 33.15], [-6.84, 3.06, 33.15], [-3.78, 0.88, 33.15], [-4.54, 0.35, 31.8], [-6.08, 2.52, 31.8], [-4.54, 3.06, 31.8], [-6.09, 0.88, 31.8], [-6.85, 0.31, 30.5], [-3.77, 2.53, 30.46], [-6.85, 3.02, 30.45], [-3.79, 0.87, 30.44], [-4.59, 0.31, 29.12], [-6.1, 2.53, 29.05], [-4.56, 3.05, 29.12], [-6.11, 0.88, 29.11], [-7.02, 0.2, 28.03], [-3.72, 2.53, 27.77], [-6.9, 3.08, 27.79], [-3.75, 0.89, 27.75], [-3.91, 0.14, 26.37], [-4.18, 2.31, 25.04], [-4.29, 3.03, 26.35], [-3.47, 0.89, 25.05], [-2.4, 0.24, 41.03], [-8.22, 2.42, 41.03], [-2.25, 3.09, 41.22], [-8.37, 0.92, 41.21], [-9.17, 0.35, 39.94], [-1.45, 2.53, 39.94], [-9.15, 3.06, 39.9], [-1.47, 0.88, 39.9], [-2.24, 0.34, 38.53], [-8.38, 2.52, 38.53], [-2.22, 3.05, 38.55], [-8.4, 0.88, 38.55], [-9.15, 0.35, 37.2], [-1.46, 2.52, 37.2], [-9.15, 3.06, 37.2], [-1.47, 0.88, 37.2], [-2.23, 0.35, 35.85], [-8.38, 2.52, 35.85], [-2.23, 3.06, 35.85], [-8.39, 0.88, 35.85], [-9.15, 0.35, 34.5], [-1.46, 2.52, 34.5], [-9.15, 3.06, 34.5], [-1.47, 0.88, 34.5], [-2.23, 0.35, 33.15], [-8.38, 2.52, 33.15], [-2.23, 3.06, 33.15], [-8.39, 0.88, 33.15], [-9.15, 0.35, 31.8], [-1.46, 2.52, 31.8], [-9.15, 3.06, 31.8], [-1.47, 0.88, 31.8], [-2.25, 0.35, 30.52], [-8.39, 2.52, 30.45], [-2.24, 3.08, 30.49], [-8.38, 0.86, 30.43], [-9.17, 0.35, 29.12], [-1.44, 2.55, 29.13], [-9.15, 3.09, 29.1], [-1.44, 0.92, 29.18], [-2.37, 0.21, 28.2], [-8.39, 2.57, 27.67], [-2.26, 3.1, 27.92], [-8.39, 0.93, 27.68], [-8.95, 0.27, 26.39], [-0.58, 2.49, 25.14], [-9.16, 3.15, 26.39], [-0.04, 1.03, 25.02]], "relaxed_positions_A": [[-4.62, 1.95, 7.02], [-6.15, 1.13, 6.78], [-6.15, 0.0, 8.25], [-4.62, 3.29, 8.29], [-4.62, 2.17, 9.86], [-6.15, 1.08, 9.84], [-6.15, 0.0, 11.38], [-4.62, 3.27, 11.38], [-4.61, 2.18, 12.91], [-6.15, 1.09, 12.91], [-6.15, 0.0, 14.45], [-4.61, 3.26, 14.45], [-4.61, 2.18, 15.99], [-6.15, 1.09, 15.99], [-6.15, 0.0, 17.53], [-4.61, 3.26, 17.53], [-4.61, 2.18, 19.06], [-6.15, 1.09, 19.07], [-6.16, -0.02, 20.58], [-4.61, 3.26, 20.59], [-4.59, 2.15, 22.12], [-6.14, 1.1, 22.15], [-6.16, 4.1, 23.42], [-4.59, 3.23, 23.62], [-1.54, 1.95, 7.02], [-3.08, 1.13, 6.78], [-3.08, 0.0, 8.25], [-1.54, 3.29, 8.29], [-1.54, 2.17, 9.86], [-3.08, 1.08, 9.84], [-3.08, 0.0, 11.38], [-1.54, 3.27, 11.38], [-1.54, 2.18, 12.91], [-3.08, 1.09, 12.91], [-3.08, 0.0, 14.45], [-1.54, 3.26, 14.45], [-1.54, 2.18, 15.99], [-3.08, 1.09, 15.99], [-3.08, 0.0, 17.53], [-1.54, 3.26, 17.53], [-1.54, 2.18, 19.08], [-3.07, 1.09, 19.07], [-3.06, 0.0, 20.61], [-1.54, 3.27, 20.62], [-1.53, 2.22, 22.21], [-3.05, 1.09, 22.17], [-3.07, 4.3, 23.67], [-1.5, 3.29, 23.77], [-7.69, 1.95, 7.02], [-0.0, 1.13, 6.78], [-0.0, 0.0, 8.25], [-7.69, 3.29, 8.29], [-7.69, 2.17, 9.86], [-0.0, 1.08, 9.84], [-0.0, 0.0, 11.38], [-7.69, 3.27, 11.38], [-7.69, 2.18, 12.91], [0.0, 1.09, 12.91], [-9.23, 0.0, 14.45], [-7.69, 3.26, 14.45], [-7.69, 2.18, 15.99], [-9.23, 1.09, 15.99], [-9.23, 0.0, 17.53], [-7.69, 3.26, 17.53], [-7.7, 2.18, 19.07], [-9.23, 1.09, 19.07], [0.0, 0.01, 20.61], [-7.69, 3.26, 20.61], [-7.7, 2.19, 22.19], [-0.01, 1.13, 22.14], [-9.22, 0.02, 23.62], [-7.72, 3.32, 23.66], [-7.02, 0.19, 41.06], [-3.62, 2.37, 41.06], [-6.87, 3.04, 41.25], [-3.77, 0.87, 41.24], [-4.56, 0.3, 39.97], [-6.07, 2.48, 39.97], [-4.54, 3.01, 39.94], [-6.1, 0.84, 39.94], [-6.86, 0.3, 38.56], [-3.78, 2.47, 38.56], [-6.85, 3.01, 38.58], [-3.79, 0.83, 38.58], [-4.55, 0.3, 37.23], [-6.08, 2.47, 37.23], [-4.54, 3.01, 37.23], [-6.09, 0.83, 37.23], [-6.85, 0.3, 35.88], [-3.78, 2.47, 35.88], [-6.85, 3.01, 35.88], [-3.79, 0.83, 35.88], [-4.55, 0.3, 34.53], [-6.08, 2.47, 34.53], [-4.54, 3.01, 34.53], [-6.09, 0.83, 34.53], [-6.85, 0.3, 33.18], [-3.78, 2.47, 33.18], [-6.85, 3.01, 33.18], [-3.79, 0.83, 33.18], [-4.55, 0.3, 31.83], [-6.08, 2.47, 31.83], [-4.54, 3.01, 31.83], [-6.09, 0.83, 31.83], [-6.86, 0.29, 30.51], [-3.79, 2.48, 30.47], [-6.85, 3.01, 30.5], [-3.8, 0.82, 30.46], [-4.59, 0.27, 29.12], [-6.12, 2.49, 29.07], [-4.57, 3.0, 29.12], [-6.11, 0.84, 29.11], [-7.02, 0.17, 28.02], [-3.75, 2.47, 27.74], [-6.92, 3.05, 27.84], [-3.76, 0.82, 27.75], [-3.95, 0.12, 26.34], [-4.17, 2.32, 25.04], [-4.33, 3.02, 26.37], [-3.48, 0.89, 25.07], [-2.4, 0.19, 41.06], [-8.23, 2.37, 41.06], [-2.25, 3.04, 41.25], [-8.38, 0.87, 41.24], [-9.18, 0.3, 39.97], [-1.46, 2.48, 39.97], [-9.16, 3.01, 39.94], [-1.48, 0.84, 39.94], [-2.25, 0.3, 38.56], [-8.39, 2.47, 38.56], [-2.23, 3.01, 38.58], [-8.4, 0.83, 38.58], [-9.16, 0.3, 37.23], [-1.47, 2.47, 37.23], [-9.16, 3.01, 37.23], [-1.48, 0.83, 37.23], [-2.24, 0.3, 35.88], [-8.39, 2.47, 35.88], [-2.24, 3.01, 35.88], [-8.4, 0.83, 35.88], [-9.16, 0.3, 34.53], [-1.47, 2.47, 34.53], [-9.16, 3.01, 34.53], [-1.48, 0.83, 34.53], [-2.24, 0.3, 33.18], [-8.39, 2.47, 33.18], [-2.24, 3.01, 33.18], [-8.4, 0.83, 33.18], [-9.16, 0.3, 31.83], [-1.47, 2.47, 31.83], [-9.16, 3.01, 31.83], [-1.48, 0.83, 31.83], [-2.25, 0.29, 30.53], [-8.39, 2.48, 30.46], [-2.25, 3.01, 30.51], [-8.4, 0.83, 30.46], [-9.19, 0.28, 29.13], [-1.47, 2.49, 29.13], [-9.17, 3.01, 29.13], [-1.47, 0.84, 29.16], [-2.38, 0.16, 28.12], [-8.41, 2.5, 27.67], [-2.29, 3.04, 27.92], [-8.41, 0.85, 27.7], [-8.97, 0.2, 26.35], [-0.49, 2.44, 25.11], [-9.2, 3.08, 26.41], [-0.06, 0.94, 25.04]], "largest_force_eV_per_A": 0.055}, "notes_on_the_results": {"warnings": ["The joined cell has rearranged, moving an atom of O in BeO by 2.9 Å, and another search could end elsewhere."]}, "run_times": ["structure search with the learned potential PET-MAD and D3 (168 atoms): 702 s on 16 vCPUs (AMD EPYC).", "r²SCAN+rVV10 potentials and edges of a bulk crystal in our DFT code, 2 runs (2 to 4 atoms): 3 to 6 s each on 16 vCPUs (AMD EPYC, Intel Xeon).", "HSE06 band edges of a bulk crystal in our DFT code, 2 runs (2 to 4 atoms): 4 to 8 s each on 16 vCPUs (AMD EPYC, Intel Xeon).", "r²SCAN+rVV10 relaxation of a slab in our DFT code, 3 runs (72 to 168 atoms): 34 to 837 s each on 16 vCPUs (AMD EPYC, Intel Xeon).", "r²SCAN+rVV10 single point of a slab in our DFT code, 3 runs (72 to 168 atoms): 13 to 84 s each on 16 vCPUs (AMD EPYC)."]}